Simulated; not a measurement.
{"series": "Diffusion of P along the Σ11 (332)[1-10] symmetric tilt boundary of metals", "what_changes": "the host", "about": "These values are gathered from the members' own records, and the series may have further members that aren't given here. A pair of members is compared in the methods that have both. The methods disagree on it if two put it in opposite orders, each by more than any stated margin, and it's otherwise too close to tell if one is within that margin. Signs are counted likewise. A percentage is null where the mean size is within the margin. Agreement between methods doesn't show that they're right.", "quantities": [{"quantity": "activation energy in the easiest direction, in eV", "methods_and_checks": ["r²SCAN forms and saddles in the DFT code, from a learned potential's search, with the other methods as single points on those structures, scaled to their own lattices. They're at 0 K, with one defect in a small periodic cell. Each activation energy counts from the lowest state in its own cell, so a boundary that binds the mover can have a higher one than the crystal and still carry more. H, B, C, N and O were made to travel only as interstitials. This sort missed its lab check, of activation energies in metals. Differences between guests in one metal were off by 0.41 eV, or 148% of their measured size. Differences between metals' self-diffusion were off by 0.50 eV, or 54% of their measured size. Most guests' measurements are of the triple product, which includes segregation, and were compared with the route's top over the guest in the perfect crystal. The median of three of our higher-energy boundaries stood for a polycrystal. Each was taken in its easiest direction, though a real polycrystal needs the harder ones too."], "members": [{"member": "Cu (fcc)", "r²SCAN": 0.78, "PBEsol": 0.82, "RPBE": 0.64}, {"member": "Mo (bcc)", "r²SCAN": 1.65, "PBEsol": 1.61, "RPBE": 1.49}], "agreement": {"margin": 0.05, "all methods": {"on_each_member's_sign": {"agree": 2, "disagree": 0}, "on_each_pair's_order": {"agree": 1, "disagree": 0}}, "PBEsol against r²SCAN": {"on_each_member's_sign": {"agree": 2, "disagree": 0}, "on_each_pair's_order": {"agree": 1, "disagree": 0}, "mean_difference": 0.0, "mean_absolute_difference_as_percent_of_the_mean_size": 3.3, "mean_absolute_difference_in_changes_between_members_as_percent_of_their_mean_size": 9.2}, "RPBE against r²SCAN": {"on_each_member's_sign": {"agree": 2, "disagree": 0}, "on_each_pair's_order": {"agree": 1, "disagree": 0}, "mean_difference": -0.15, "mean_absolute_difference_as_percent_of_the_mean_size": 12.3, "mean_absolute_difference_in_changes_between_members_as_percent_of_their_mean_size": 2.3}}}, {"quantity": "segregation energy of the lowest state, in eV (negative where it's bound)", "methods_and_checks": ["r²SCAN forms and saddles in the DFT code, from a learned potential's search, with the other methods as single points on those structures, scaled to their own lattices. They're at 0 K, with one defect in a small periodic cell. Each activation energy counts from the lowest state in its own cell, so a boundary that binds the mover can have a higher one than the crystal and still carry more. H, B, C, N and O were made to travel only as interstitials. This sort missed its lab check, of activation energies in metals. Differences between guests in one metal were off by 0.41 eV, or 148% of their measured size. Differences between metals' self-diffusion were off by 0.50 eV, or 54% of their measured size. Most guests' measurements are of the triple product, which includes segregation, and were compared with the route's top over the guest in the perfect crystal. The median of three of our higher-energy boundaries stood for a polycrystal. Each was taken in its easiest direction, though a real polycrystal needs the harder ones too."], "members": [{"member": "Cu (fcc)", "r²SCAN": -0.57, "PBEsol": -0.54, "RPBE": -0.51}, {"member": "Mo (bcc)", "r²SCAN": -1.43, "PBEsol": -1.2, "RPBE": -1.32}], "agreement": {"margin": 0.05, "all methods": {"on_each_member's_sign": {"agree": 2, "disagree": 0}, "on_each_pair's_order": {"agree": 1, "disagree": 0}}, "PBEsol against r²SCAN": {"on_each_member's_sign": {"agree": 2, "disagree": 0}, "on_each_pair's_order": {"agree": 1, "disagree": 0}, "mean_difference": 0.13, "mean_absolute_difference_as_percent_of_the_mean_size": 13.0, "mean_absolute_difference_in_changes_between_members_as_percent_of_their_mean_size": 23.3}, "RPBE against r²SCAN": {"on_each_member's_sign": {"agree": 2, "disagree": 0}, "on_each_pair's_order": {"agree": 1, "disagree": 0}, "mean_difference": 0.085, "mean_absolute_difference_as_percent_of_the_mean_size": 8.5, "mean_absolute_difference_in_changes_between_members_as_percent_of_their_mean_size": 5.8}}}, {"quantity": "activation energy in the easiest direction less the perfect crystal's, in eV", "methods_and_checks": ["r²SCAN forms and saddles in the DFT code, from a learned potential's search, with the other methods as single points on those structures, scaled to their own lattices. They're at 0 K, with one defect in a small periodic cell. Each activation energy counts from the lowest state in its own cell, so a boundary that binds the mover can have a higher one than the crystal and still carry more. H, B, C, N and O were made to travel only as interstitials. This sort missed its lab check, of activation energies in metals. Differences between guests in one metal were off by 0.41 eV, or 148% of their measured size. Differences between metals' self-diffusion were off by 0.50 eV, or 54% of their measured size. Most guests' measurements are of the triple product, which includes segregation, and were compared with the route's top over the guest in the perfect crystal. The median of three of our higher-energy boundaries stood for a polycrystal. Each was taken in its easiest direction, though a real polycrystal needs the harder ones too."], "members": [{"member": "Cu (fcc)", "r²SCAN": -0.72, "PBEsol": -0.82, "RPBE": -0.65}, {"member": "Mo (bcc)", "r²SCAN": -2.39, "PBEsol": -2.29, "RPBE": -2.12}], "agreement": {"margin": 0.05, "all methods": {"on_each_member's_sign": {"agree": 2, "disagree": 0}, "on_each_pair's_order": {"agree": 1, "disagree": 0}}, "PBEsol against r²SCAN": {"on_each_member's_sign": {"agree": 2, "disagree": 0}, "on_each_pair's_order": {"agree": 1, "disagree": 0}, "mean_difference": 0.0, "mean_absolute_difference_as_percent_of_the_mean_size": 6.4, "mean_absolute_difference_in_changes_between_members_as_percent_of_their_mean_size": 12.0}, "RPBE against r²SCAN": {"on_each_member's_sign": {"agree": 2, "disagree": 0}, "on_each_pair's_order": {"agree": 1, "disagree": 0}, "mean_difference": 0.17, "mean_absolute_difference_as_percent_of_the_mean_size": 10.9, "mean_absolute_difference_in_changes_between_members_as_percent_of_their_mean_size": 12.0}}}, {"quantity": "activation energy of that mover's dilute flux in the easiest direction less the perfect crystal's, in eV (with the segregation energy counted)", "methods_and_checks": ["r²SCAN forms and saddles in the DFT code, from a learned potential's search, with the other methods as single points on those structures, scaled to their own lattices. They're at 0 K, with one defect in a small periodic cell. Each activation energy counts from the lowest state in its own cell, so a boundary that binds the mover can have a higher one than the crystal and still carry more. H, B, C, N and O were made to travel only as interstitials. This sort missed its lab check, of activation energies in metals. Differences between guests in one metal were off by 0.41 eV, or 148% of their measured size. Differences between metals' self-diffusion were off by 0.50 eV, or 54% of their measured size. Most guests' measurements are of the triple product, which includes segregation, and were compared with the route's top over the guest in the perfect crystal. The median of three of our higher-energy boundaries stood for a polycrystal. Each was taken in its easiest direction, though a real polycrystal needs the harder ones too."], "members": [{"member": "Cu (fcc)", "r²SCAN": -1.29, "PBEsol": -1.37, "RPBE": -1.16}, {"member": "Mo (bcc)", "r²SCAN": -3.82, "PBEsol": -3.49, "RPBE": -3.44}], "agreement": {"margin": 0.05, "all methods": {"on_each_member's_sign": {"agree": 2, "disagree": 0}, "on_each_pair's_order": {"agree": 1, "disagree": 0}}, "PBEsol against r²SCAN": {"on_each_member's_sign": {"agree": 2, "disagree": 0}, "on_each_pair's_order": {"agree": 1, "disagree": 0}, "mean_difference": 0.125, "mean_absolute_difference_as_percent_of_the_mean_size": 8.0, "mean_absolute_difference_in_changes_between_members_as_percent_of_their_mean_size": 16.2}, "RPBE against r²SCAN": {"on_each_member's_sign": {"agree": 2, "disagree": 0}, "on_each_pair's_order": {"agree": 1, "disagree": 0}, "mean_difference": 0.255, "mean_absolute_difference_as_percent_of_the_mean_size": 10.0, "mean_absolute_difference_in_changes_between_members_as_percent_of_their_mean_size": 9.9}}}]}